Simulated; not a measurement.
{"material": "P-3m1 SrMg₂N₂(0001) on P-3m1 Ge₂Sb₂Te₅(0001)", "family": "junctions of semiconductors and insulators", "design": {"substrate": "Ge2Sb2Te5", "film": "SrMg2N2", "fit": 1}, "method": "One abrupt interface between two stoichiometric slabs in vacuum, at 0 K, with the film strained to the substrate. Indices are on the axes of each space group's standard setting. Each crystal was relaxed beforehand in r²SCAN+rVV10 in VASP. The learned potential PET-MAD ranked its faces and endings, and with D3 chose the arrangement, and but for magnetic metals and some other magnets set the film's thinning and inner displacements and each slab's far face, which DFT holds as they are. r²SCAN+rVV10 in our DFT code (PAW, 480 eV, dipole correction) relaxed up to 6 Å on each side of the interface, and the same atoms of each slab alone, for up to three pairs of endings. The values are those of the pair with the highest work of separation less the cost of its two cuts, which is the potential's less what the bare slabs gain in DFT. Band edges are those of the unstrained bulk crystals in HSE06, plus any spin–orbit shift from r²SCAN in VASP, lined up by the atoms' potentials in each slab's middle, and followed to the interface along any field there.", "check_against_measurements": {"summary": "The valence offsets were compared with published measurements on 103 pairs, whatever face was measured, and the conduction offsets on 40, many of them derived from measured gaps. They were 0.91 and 0.93 eV off (root mean square). Half of the valence offsets were within 0.38 eV, but 19 missed by over 1 eV, and the worst by 3.9 eV. Sorted afterwards, those with a face that is said to be made neutral by a partly filled plane, or with a warning of a field, did no better than predicting no change, and those with a gap of over 6 eV were about 1.2 eV off. The work and the dipole are unchecked. About a fifth of the library was added after this comparison: most of its magnets, ordered alloys and semimetals, every crystal of over 24 atoms, and those with Pr, Nd or a noble gas.", "properties": {"valence offset": {"bar": "missed, with a mean error in a change of 0.92 eV, against a bar of 0.35 and 1.76 for predicting no change", "least_change_taken_as_resolved": "0.95 eV"}, "conduction offset": {"bar": "missed, with a mean error in a change of 0.70 eV, against a bar of 0.35 and 1.42 for predicting no change", "least_change_taken_as_resolved": "0.95 eV"}}}, "warnings": ["Spin–orbit coupling may close or invert Ge₂Sb₂Te₅'s gap, which these edges don't allow for, so they may be out by a few tenths of an eV.", "Ge₂Sb₂Te₅ is a small ordered cell, which stands for a crystal whose mixed atoms are usually disordered. Its gap and band edges may differ from a random one's by a few tenths of an eV.", "Nothing tests how far the two crystals would react in time, or whether this interface could be grown. Other faces, endings or oxygen contents can give very different values."], "substrate": {"formula": "Ge2Sb2Te5", "space_group": "P-3m1", "lattice_lengths_A": [4.243, 4.243, 17.33], "face": "(0001)", "cells_in_the_ending": 1, "outer_planes_before_relaxing": "Te, Sb at 1.7 Å", "on_the_relaxed_bare_face": "each element's outermost atom lies at a depth of 0.0 Å for Te, 1.7 Å for Sb and 5.4 Å for Ge", "hse06_gap_eV": 0.33, "r2scan_rvv10_gap_without_spin_orbit_coupling_eV": 0.37, "spin_orbit_coupling_included": true, "bare_ionisation_energy_eV": 4.66, "bare_electron_affinity_eV": 4.33}, "film": {"formula": "SrMg2N2", "space_group": "P-3m1", "lattice_lengths_A": [3.603, 3.603, 6.334], "face": "(0001)", "cells_in_the_ending": 1, "outer_planes_before_relaxing": "Mg, N at 0.6 Å, Sr at 2.3 Å", "on_the_relaxed_bare_face": "each element's outermost atom lies at a depth of 0.0 Å for Mg, 0.6 Å for N and 2.3 Å for Sr", "note": "The lattice lengths are the unstrained crystal's, and the bare levels the strained film's.", "hse06_gap_eV": 2.95, "r2scan_rvv10_gap_without_spin_orbit_coupling_eV": 2.42, "spin_orbit_coupling_included": true, "bare_ionisation_energy_eV": 4.14, "bare_electron_affinity_eV": 1.19}, "fit": "4 cells of SrMg₂N₂(0001) on 3 of Ge₂Sb₂Te₅(0001), with [2-1-10] along [1-100], in 46.8 Å² and 114 atoms; the film is strained by +2.0% and +2.0% in the plane and −1.0% along its normal", "values": {"valence_offset_eV": -0.21, "conduction_offset_eV": 2.4, "work_of_separation_J_per_m2": 0.49, "shortest_distance_across_A": 2.97, "interface_dipole_eV": -0.73, "alignment": "straddling (type I), with the lower conduction edge in Ge₂Sb₂Te₅ and the higher valence edge in Ge₂Sb₂Te₅"}, "standard_errors": {}, "definitions": {"valence_offset_eV": "The film's valence edge less the substrate's.", "conduction_offset_eV": "The film's conduction edge less the substrate's.", "work_of_separation_J_per_m2": "The energy to part the interface into two relaxed slabs, with the film still strained.", "shortest_distance_across_A": "The shortest distance between an atom of the substrate and one of the film.", "interface_dipole_eV": "How far joining raises the film's levels against the substrate's, from where a common vacuum level puts them."}, "search": ["the learned potential PET-MAD, with D3's dispersion, relaxed 32 placings, and has a work of separation of 0.72 J/m² for this one", "Ge₂Sb₂Te₅ ends, before relaxing and in one cell of its face, in Te, Sb at 1.7 Å", "SrMg₂N₂ ends, before relaxing and in one cell of its face, in Mg, N at 0.6 Å, Sr at 2.3 Å"], "other_endings": [], "bonding": "shortest distance across 2.97 Å (Mg–Te, the film's atom first); contacts within 1.17 times their covalent radii and 0.7 Å of both atoms' shortest: Mg–Te 6.4 per nm² at 2.97–3.18 Å", "structure": {"cell_A": [[0.0, 7.35, 0.0], [-6.365, -3.675, 0.0], [0.0, 0.0, 64.8]], "symbols": "Te Sb Te Ge Te Ge Te Sb Te Te Sb Te Ge Te Ge Te Sb Te Te Sb Te Ge Te Ge Te Sb Te Te Sb Te Ge Te Ge Te Sb Te Te Sb Te Ge Te Ge Te Sb Te Te Sb Te Ge Te Ge Te Sb Te Mg N Sr N Mg Mg N Sr N Mg Mg N Sr N Mg Mg N Sr N Mg Mg N Sr N Mg Mg N Sr N Mg Mg N Sr N Mg Mg N Sr N Mg Mg N Sr N Mg Mg N Sr N Mg Mg N Sr N Mg Mg N Sr N Mg", "substrate_atoms": 54, "positions_from_the_learned_potential_A": [[-2.12, 1.23, 6.63], [-4.24, 0.0, 8.34], [-4.24, 2.45, 10.35], [-2.12, 1.22, 12.01], [-4.24, -0.0, 13.73], [-4.24, 2.45, 15.45], [-2.12, 1.22, 17.11], [-4.24, -0.0, 19.14], [-4.24, 2.45, 20.84], [-2.12, 1.22, 23.95], [-4.24, -0.0, 25.65], [-4.24, 2.45, 27.68], [-2.12, 1.22, 29.34], [-4.24, -0.0, 31.06], [-4.24, 2.45, 32.78], [-2.14, 1.2, 34.49], [-4.24, -0.03, 36.48], [-4.23, 2.46, 38.13], [-4.24, -2.45, 6.63], [-6.36, -3.67, 8.34], [-6.36, -1.22, 10.35], [-4.24, -2.45, 12.01], [0.0, 0.0, 13.73], [0.0, 2.45, 15.45], [-4.24, -2.45, 17.11], [0.0, 0.0, 19.14], [0.0, 2.45, 20.84], [-4.24, -2.45, 23.95], [0.0, 0.0, 25.65], [0.0, 2.45, 27.68], [-4.24, -2.45, 29.34], [0.0, 0.0, 31.06], [0.0, 2.45, 32.78], [-4.26, 4.88, 34.49], [-0.02, 0.02, 36.36], [-0.04, 2.48, 38.3], [-6.36, 1.23, 6.63], [-2.12, 3.68, 8.34], [-2.12, -1.22, 10.35], [-6.36, 1.22, 12.01], [-2.12, 3.67, 13.73], [-2.12, 6.12, 15.45], [-6.36, 1.22, 17.11], [-2.12, 3.67, 19.14], [-2.12, 6.12, 20.84], [-6.36, 1.22, 23.95], [-2.12, 3.67, 25.65], [-2.12, 6.12, 27.68], [-6.36, 1.22, 29.34], [-2.12, 3.67, 31.06], [-2.12, 6.12, 32.78], [-6.35, 1.28, 34.5], [-2.1, 3.64, 36.49], [-2.12, 6.09, 38.19], [-2.31, 0.5, 58.17], [-3.37, 2.33, 57.6], [-4.43, 0.5, 55.84], [-2.31, 0.5, 54.08], [-3.38, 2.33, 53.53], [-2.31, 0.5, 51.9], [-3.38, 2.34, 51.34], [-4.44, 0.5, 49.58], [-2.32, 0.5, 47.82], [-3.38, 2.33, 47.26], [-2.32, 0.5, 45.61], [-3.38, 2.34, 45.1], [-4.44, 0.5, 43.26], [-2.32, 0.51, 41.62], [-3.38, 2.34, 40.94], [-2.31, 4.17, 58.17], [-3.37, -1.34, 57.6], [-4.43, 4.18, 55.84], [-2.31, 4.17, 54.08], [-3.38, -1.34, 53.53], [-2.31, 4.17, 51.9], [-3.38, -1.34, 51.34], [-4.44, 4.17, 49.58], [-2.32, 4.17, 47.82], [-3.38, -1.34, 47.26], [-2.32, 4.17, 45.61], [-3.38, -1.34, 45.1], [-4.44, 4.17, 43.27], [-2.32, 4.16, 41.62], [-3.36, -1.34, 40.94], [-5.49, -1.34, 58.17], [-0.19, 4.17, 57.6], [-1.24, 2.34, 55.84], [-5.5, -1.34, 54.08], [-0.19, 4.17, 53.53], [-5.5, -1.34, 51.9], [-0.19, 4.17, 51.34], [-1.25, 2.34, 49.58], [-5.5, -1.34, 47.82], [-0.19, 4.17, 47.26], [-5.5, -1.34, 45.61], [-0.2, 4.17, 45.1], [-1.25, 2.33, 43.28], [-5.48, -1.34, 41.63], [-0.21, 4.18, 40.92], [-5.49, 2.34, 58.17], [-0.19, 0.5, 57.6], [-1.24, 6.01, 55.84], [-5.5, 2.33, 54.08], [-0.19, 0.5, 53.53], [-5.5, 2.34, 51.9], [-0.19, 0.5, 51.34], [-1.25, 6.01, 49.58], [-5.5, 2.33, 47.82], [-0.19, 0.5, 47.26], [-5.5, 2.33, 45.61], [-0.19, 0.5, 45.1], [-1.26, 6.01, 43.28], [-5.52, 2.34, 41.61], [-0.21, 0.5, 40.93]], "relaxed_positions_A": [[-2.12, 1.23, 6.63], [-4.24, 0.0, 8.34], [-4.24, 2.45, 10.35], [-2.12, 1.22, 12.01], [-4.24, 0.0, 13.73], [-4.24, 2.45, 15.45], [-2.12, 1.22, 17.11], [-4.24, 0.0, 19.14], [-4.24, 2.45, 20.84], [-2.12, 1.22, 23.95], [-4.24, 0.0, 25.65], [-4.24, 2.45, 27.68], [-2.12, 1.22, 29.34], [-4.24, 0.0, 31.06], [-4.24, 2.45, 32.78], [-2.13, 1.21, 34.46], [-4.24, -0.02, 36.5], [-4.24, 2.46, 38.15], [-4.24, -2.45, 6.63], [-6.36, -3.67, 8.34], [-6.36, -1.22, 10.35], [-4.24, -2.45, 12.01], [0.0, 0.0, 13.73], [0.0, 2.45, 15.45], [-4.24, -2.45, 17.11], [0.0, 0.0, 19.14], [0.0, 2.45, 20.84], [-4.24, -2.45, 23.95], [0.0, 0.0, 25.65], [0.0, 2.45, 27.68], [-4.24, -2.45, 29.34], [0.0, 0.0, 31.06], [0.0, 2.45, 32.78], [-4.26, 4.9, 34.45], [-0.02, 0.03, 36.36], [-0.02, 2.47, 38.29], [-6.36, 1.23, 6.63], [-2.12, 3.68, 8.34], [-2.12, -1.22, 10.35], [-6.36, 1.22, 12.01], [-2.12, 3.67, 13.73], [-2.12, 6.12, 15.45], [-6.36, 1.22, 17.11], [-2.12, 3.67, 19.14], [-2.12, 6.12, 20.84], [-6.36, 1.22, 23.95], [-2.12, 3.67, 25.65], [-2.12, 6.12, 27.68], [-6.36, 1.22, 29.34], [-2.12, 3.67, 31.06], [-2.12, 6.12, 32.78], [-6.35, 1.25, 34.45], [-2.1, 3.65, 36.5], [-2.11, 6.1, 38.19], [-2.31, 0.49, 58.18], [-3.37, 2.33, 57.61], [-4.43, 0.5, 55.86], [-2.31, 0.49, 54.09], [-3.38, 2.33, 53.54], [-2.31, 0.49, 51.91], [-3.37, 2.33, 51.35], [-4.44, 0.49, 49.59], [-2.32, 0.49, 47.83], [-3.38, 2.33, 47.27], [-2.32, 0.49, 45.63], [-3.38, 2.33, 45.08], [-4.44, 0.49, 43.3], [-2.31, 0.5, 41.61], [-3.36, 2.33, 40.98], [-2.31, 4.17, 58.18], [-3.37, -1.35, 57.61], [-4.43, 4.17, 55.86], [-2.31, 4.17, 54.09], [-3.38, -1.35, 53.54], [-2.31, 4.17, 51.91], [-3.37, -1.35, 51.35], [-4.44, 4.17, 49.59], [-2.32, 4.17, 47.83], [-3.38, -1.35, 47.27], [-2.32, 4.17, 45.63], [-3.38, -1.35, 45.08], [-4.44, 4.16, 43.31], [-2.31, 4.16, 41.61], [-3.36, -1.35, 40.98], [-5.49, -1.34, 58.18], [-0.19, 4.17, 57.61], [-1.24, 2.33, 55.86], [-5.49, -1.35, 54.09], [-0.19, 4.17, 53.54], [-5.5, -1.35, 51.91], [-0.19, 4.17, 51.35], [-1.25, 2.33, 49.59], [-5.5, -1.35, 47.83], [-0.19, 4.17, 47.27], [-5.5, -1.35, 45.63], [-0.19, 4.17, 45.08], [-1.25, 2.33, 43.31], [-5.49, -1.35, 41.59], [-0.21, 4.18, 40.97], [-5.49, 2.33, 58.18], [-0.19, 0.49, 57.61], [-1.24, 6.01, 55.86], [-5.49, 2.33, 54.09], [-0.19, 0.49, 53.54], [-5.5, 2.33, 51.91], [-0.19, 0.49, 51.35], [-1.25, 6.0, 49.59], [-5.5, 2.33, 47.83], [-0.19, 0.49, 47.27], [-5.5, 2.33, 45.63], [-0.19, 0.49, 45.08], [-1.26, 6.0, 43.32], [-5.51, 2.33, 41.6], [-0.2, 0.48, 40.97]], "largest_force_eV_per_A": 0.013}, "run_times": ["structure search with the learned potential PET-MAD and D3 (114 atoms): 144 s on 16 vCPUs (AMD EPYC).", "r²SCAN+rVV10 potentials and edges of a bulk crystal in our DFT code, 2 runs (5 to 9 atoms): 6 to 9 s each on 16 vCPUs (AMD EPYC).", "HSE06 band edges of a bulk crystal in our DFT code, 2 runs (5 to 9 atoms): 9 to 17 s each on 16 vCPUs (AMD EPYC, Intel Xeon).", "r²SCAN+rVV10 relaxation of a slab in our DFT code, 3 runs (54 to 114 atoms): 92 to 4,268 s each on 16 vCPUs (Intel Xeon).", "r²SCAN+rVV10 single point of a slab in our DFT code, 3 runs (54 to 114 atoms): 22 to 524 s each on 16 vCPUs (Intel Xeon)."]}